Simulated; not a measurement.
{"film": "amorphous In–Ga oxide (In:Ga = 2:1)", "defect": "one added O", "series": "Added O atoms in amorphous In–Ga oxide (In:Ga = 2:1), from site to site", "method": "Plane-wave PAW DFT in our DFT code, at the one k-point (¼, ¼, ¼) and at the film's own fixed lattice. r²SCAN found the structures, with the middle of a smooth cutoff at 330 eV in the searches and then at 540 eV. HSE06, DD-PBE0 and HISS are single points at those structures, at 510 eV. DD-PBE0 has 1/ε∞ = 0.259 of exact exchange, by the film's calculated ε∞, and HISS is a double range-separated hybrid. An even number of electrons was relaxed without spin, and then tested for a lower magnetic state in r²SCAN, but in the hybrids only at a peroxide's saddles with a narrow gap. \"HSE06, relaxed\" is no single point, but has each structure converged again in HSE06. At each charge DFT relaxed starting structures about the site. Where a first round of those gave a form of the wanted sort, with an even number of electrons, a learned potential proposed more. The lowest form of that sort was taken, which needn't be the lowest in the cell. Where hops were searched, it then settled, step by step, into any lower minimum that it reaches with its charge kept, either over less than 0.2 eV or, if that minimum is no hop away, by a way no higher than its lowest hop. The film wasn't annealed about it. At −2 the added O is an oxide ion like the rest, and is taken to be the one that is left over when all O are matched to the perfect film's sites by the least movement. At 0 two O are bonded, as a peroxide. The first starts lay within about 3.5 Å of the chosen O, and were followed wherever they relaxed to. The charge −1, which has one hole within 4.2 Å of the added O, was searched from their forms. A single hole counts as trapped if two atoms have at least 0.45 of its spin in r²SCAN, by Hirshfeld's moments. r²SCAN tends to spread a hole, and to distort the film too little about it. It may find none where a hybrid would, and the hybrids' single points may bind one too weakly. That, or a missed form, would make the correlation energy U too low. So a hole was also relaxed in HSE06 directly, with the metals pushed back from one O near the defect, and the spin set there. It began from r²SCAN's lowest minimum, or from the form with no hole, and r²SCAN's starts may include its result. In \"HSE06, relaxed\", levels and comparisons between sites take the lower of the two forms, unless that hole went over 4.2 Å away. Where it's over 0.1 eV the lower, those comparisons leave out the other methods' values that involve this charge, as a film's means always do. They leave out those values in every method where HSE06's hole didn't stay at the defect, and r²SCAN's lies over 0.2 eV above one that spread or went elsewhere. A hop moves the defect by over 1.5 Å, or changes which anions are bonded to each other. It keeps its charge all the way, and in r²SCAN has a barrier back of at least 0.15 eV. Ways on which the charge leaves for a band weren't aimed at, and don't count. An oxide ion often moves by pushing on the next, so any O within 3 Å of it may make that move. But where the spare's own place moves no more than 1.5 Å, it's called a rearrangement, and isn't ranked among the ion's hops. A peroxide's paths were searched without spin, so a lower one on which its two holes part would be missed. A hop's barrier is r²SCAN's highest saddle over the start, with no zero-point energy or correction for images. Where it has several, those within 0.1 eV of that one were tested too, and some lower ones, as where its prefactor is large. So was every saddle at which a peroxide's bond is over 1.6 Å long, or shared with a third O, as the hybrids raise those. Its rate adds the waiting time over any of them that lengthens the wait by a quarter or more in some method. An untested one may still be the slowest. A rate is along that one way, and counts no time in any minimum but the start. A hop's end may fall further. A single hop may be undone, so these aren't the activation energies of diffusion. Climbing-image nudged elastic bands (NEBs) ran towards the likeliest neighbouring minima. A saddle was sought at each hump, and any that converged was relaxed down both sides, until saddles, or NEBs with no hump, joined the two ends, or a few rounds had run. The lowest hops found are given, with each sort of end in turn. Rates are from harmonic transition-state theory with quantum modes and no thermal expansion, times Skodje and Truhlar's tunnelling factor for a parabolic barrier. A prefactor is one saddle's rate divided by exp(−barrier/kT), so it includes the zero-point energy, which the barrier leaves out. Every method's rate has r²SCAN's prefactor, in which any other mode within 15 cm⁻¹ of zero counts as 15. The modes are the whole cell's, at the lower cutoff. Structures and charges are r²SCAN's. A way that was still unjoined after a few rounds of NEBs was dropped, unless those put it under every joined hop, in which case more were run. In, Ga and Zn count as bonded to O, F or N within 2.65, 2.35 and 2.5 Å, and to Cl within 0.35 more. Two anions are bonded within 2.1 Å, or 2.3 with Cl. A metal's count of O leaves out an added O₂. Its bond to O is broken or made if it passes that length by 0.15 Å on both sides.", "film's_making": "The film is modelled by 8 cubic, periodic and stoichiometric cells of 180 atoms, with no surface and no hydrogen of their own. A learned potential cooled each from a melt, at 10 K/ps from 1,900 to 700 K, at no pressure. r²SCAN relaxed the cells to zero pressure, though a cube keeps a shear stress of about 1 GPa, and aged them: it put a vacancy (neutral, and +2) or a proton at each O, or a hydride beside each metal atom, relaxed, undid that and relaxed again, and kept any form that was over 0.04 eV lower with no O–O or metal–metal bond. A wider search can still find lower ones. A sputtered or ALD film isn't made so, and its structure may differ.", "known_errors": "At 14 sites of seven such defects in two compositions, r²SCAN's search was repeated with about twice the starts and paths. Two, of F and Cl in an O's place, found lower starts and hadn't ended. Of the others' 14 lowest barriers, eight stayed within 0.05 eV, and six fell, by 3 to 23%, so a lower hop is often missed. Converged again in cells four times as large, in r²SCAN at the lower cutoff, 13 barriers moved by 0.06 eV (root mean square; 4% of their mean), and one of them by about 20%. Another, which moves 26 atoms, didn't converge there. At the same structures, 94 r²SCAN barriers, none of them O₂'s, differed in VASP by 0.05 eV (root mean square; 4% of their mean), and the oxide ion's by 9%. Against the RPA at the same structures, 131 barriers of F, Cl, N₂ and the oxide ion differed by 8% in r²SCAN, 4% in HSE06, 5% in DD-PBE0 and 14% in HISS (root mean squares, over their mean of 1.3 eV). But 31 of a peroxide were on average 5% under the RPA's in r²SCAN, and 28% over it in HSE06, 33% in DD-PBE0 and 55% in HISS. These defects' prefactors weren't tested, and nor was the harmonic approximation.", "lab_check": "We know of no measured barrier or rate that is surely this defect's, so these values are unchecked.", "cell": {"atoms": "In48 Ga24 O108", "side_Å": 13.21, "film's_density_g/cm³": 6.44}, "site": "cell 7, site 137, an O that was chosen at random, apart from its cell's others, though its defect then led to a lower form of the cell", "charges": [{"charge": "−2", "start": {"it_is": "an oxide ion", "its_anions": [{"atom": "O", "its_metals_(and_how_many_O_each_has)": "Ga at 1.91 Å (6 O), In at 2.17 Å (7 O), In at 2.19 Å (6 O), In at 2.38 Å (6 O)", "Bader_charge_e": -1.32}]}, "other_charges'_lowest_forms,_with_electrons_at_the_conduction_edge": {"0": {"away_Å": 2.1, "over_this_start,_with_that_move_but_no_barrier_eV": {"r²SCAN": 1.3, "HSE06": 1.54, "DD-PBE0": 2.23, "HISS": 2.49, "HSE06, relaxed": 1.59}}, "−1": {"away_Å": 0.3, "over_this_start,_with_that_move_but_no_barrier_eV": {"r²SCAN": 1.0, "HSE06": 1.41, "DD-PBE0": 1.77, "HISS": 2.1, "HSE06, relaxed": 1.42}}}, "search": "22 relaxations at neighbouring places, 14 NEBs and 10 saddles, some of which may be the same", "hops": [{"hop": "the spare oxide ion moves on", "the_spare's_place_moves,_whichever_O_takes_it,_by_Å": 4.17, "saddles_on_the_way": 1, "film's_change": {"furthest_move": "O by 1.53 Å", "move_over_0.5_Å": "3 O", "bonds_broken": "4 In–O and 1 Ga–O", "bonds_made": "4 In–O and 1 Ga–O"}, "saddle": {"its_unstable_mode_moves_most": "O", "moving_O's_metals": "Ga at 1.96 Å (6 O), In at 2.15 Å (6 O)", "atoms_within_3.5_Å_of_the_moving_O_xyz": "O 0.00 0.00 0.00; Ga -1.40 1.00 0.94; In 1.36 -1.10 -1.25; Ga 0.80 -0.91 2.18; O -1.04 -0.39 2.42; In -0.96 1.15 -2.23; O -1.15 2.43 -0.40; O 0.11 -2.70 -0.72; O -2.82 -0.31 0.21; In -1.88 -2.05 -0.61; O 2.33 0.06 1.86; O 0.72 0.07 -2.94; O -1.95 -0.77 -2.29; O 2.82 0.71 -1.42; O -0.78 2.17 2.44; In 2.98 1.52 0.59", "imaginary_wavenumber_cm⁻¹": 164}, "end": {"it_is": "an oxide ion", "its_anions": [{"atom": "O", "its_metals_(and_how_many_O_each_has)": "Ga at 1.96 Å (5 O), In at 2.13 Å (6 O), In at 2.27 Å (7 O), In at 2.45 Å (6 O)", "Bader_charge_e": -1.29}]}, "end_over_the_start_eV": {"r²SCAN": 0.39, "HSE06": 0.49, "DD-PBE0": 0.5, "HISS": 0.73, "HSE06, relaxed": 0.5}, "barrier_eV": {"r²SCAN": 0.62, "HSE06": 0.7, "DD-PBE0": 0.71, "HISS": 0.86, "HSE06, relaxed": 0.71}, "barrier's_range_across_methods": {"eV": 0.24, "percent_of_their_mean": 34}, "zero-point_change_eV": -0.03, "rates": {"100 °C": {"prefactor_THz": 11.0, "log10_of_the_rate_per_second": {"r²SCAN": 4.7, "HSE06": 3.6, "DD-PBE0": 3.5, "HISS": 1.4, "HSE06, relaxed": 3.4}, "range_in_decades": 3.3}, "250 °C": {"prefactor_THz": 9.7, "log10_of_the_rate_per_second": {"r²SCAN": 7.0, "HSE06": 6.3, "DD-PBE0": 6.2, "HISS": 4.7, "HSE06, relaxed": 6.1}, "range_in_decades": 2.4}, "400 °C": {"prefactor_THz": 9.1, "log10_of_the_rate_per_second": {"r²SCAN": 8.3, "HSE06": 7.7, "DD-PBE0": 7.7, "HISS": 6.5, "HSE06, relaxed": 7.6}, "range_in_decades": 1.8}}}, {"hop": "the spare oxide ion moves on", "the_spare's_place_moves,_whichever_O_takes_it,_by_Å": 2.98, "saddles_on_the_way": 1, "film's_change": {"furthest_move": "O by 1.73 Å", "move_over_0.5_Å": "2 O", "bonds_broken": "2 In–O and 1 Ga–O", "bonds_made": "1 In–O"}, "saddle": {"its_unstable_mode_moves_most": "O", "moving_O's_metals": "Ga at 1.78 Å (4 O), Ga at 1.88 Å (5 O)", "atoms_within_3.5_Å_of_the_moving_O_xyz": "O 0.00 0.00 0.00; Ga 1.02 0.66 -1.31; Ga -0.62 -1.69 0.55; O -0.38 -0.85 2.32; O -2.47 -1.02 0.54; O 0.31 2.40 -1.34; In 1.24 0.73 2.40; O 0.05 -2.67 -0.90; O 2.77 0.31 -0.84; O -2.31 1.77 0.28; In -0.36 2.94 0.71; In -2.82 0.35 -1.19; O 0.93 -0.19 -2.95; O 1.77 2.36 1.14; O -0.70 1.85 2.52; In -2.26 0.35 2.24; In -0.37 -1.82 -2.80", "imaginary_wavenumber_cm⁻¹": 119}, "end": {"it_is": "an oxide ion", "its_anions": [{"atom": "O", "its_metals_(and_how_many_O_each_has)": "Ga at 1.82 Å (4 O), Ga at 1.91 Å (5 O), In at 2.23 Å (7 O)", "Bader_charge_e": -1.33}]}, "end_over_the_start_eV": {"r²SCAN": 0.45, "HSE06": 0.41, "DD-PBE0": 0.4, "HISS": 0.32, "HSE06, relaxed": 0.41}, "barrier_eV": {"r²SCAN": 0.63, "HSE06": 0.66, "DD-PBE0": 0.66, "HISS": 0.69, "HSE06, relaxed": 0.64}, "barrier's_range_across_methods": {"eV": 0.06, "percent_of_their_mean": 9}, "zero-point_change_eV": -0.02, "rates": {"100 °C": {"prefactor_THz": 38.0, "log10_of_the_rate_per_second": {"r²SCAN": 5.1, "HSE06": 4.6, "DD-PBE0": 4.6, "HISS": 4.3, "HSE06, relaxed": 5.0}, "range_in_decades": 0.8}, "250 °C": {"prefactor_THz": 38.0, "log10_of_the_rate_per_second": {"r²SCAN": 7.5, "HSE06": 7.2, "DD-PBE0": 7.2, "HISS": 7.0, "HSE06, relaxed": 7.4}, "range_in_decades": 0.6}, "400 °C": {"prefactor_THz": 38.0, "log10_of_the_rate_per_second": {"r²SCAN": 8.9, "HSE06": 8.6, "DD-PBE0": 8.6, "HISS": 8.4, "HSE06, relaxed": 8.8}, "range_in_decades": 0.4}}}], "barriers_of_the_other_hops_that_were_found,_in_r²SCAN_at_the_lower_cutoff_eV": [1.25, 1.55, 2.21]}, {"charge": "0", "start": {"it_is": "a peroxide ion", "bonds": ["O–O at 1.490 Å"], "its_anions": [{"atom": "O", "its_metals_(and_how_many_O_each_has)": "Ga at 1.89 Å (5 O), In at 2.24 Å (6 O)", "Bader_charge_e": -0.73}, {"atom": "O", "its_metals_(and_how_many_O_each_has)": "Ga at 1.88 Å (4 O), In at 2.41 Å (6 O)", "Bader_charge_e": -0.72}]}, "other_charges'_lowest_forms,_with_electrons_at_the_conduction_edge": {"−1": {"away_Å": 2.0, "over_this_start,_with_that_move_but_no_barrier_eV": {"r²SCAN": -0.3, "HSE06": -0.13, "DD-PBE0": -0.46, "HISS": -0.39, "HSE06, relaxed": -0.17}}, "−2": {"away_Å": 2.1, "over_this_start,_with_that_move_but_no_barrier_eV": {"r²SCAN": -1.3, "HSE06": -1.54, "DD-PBE0": -2.23, "HISS": -2.49, "HSE06, relaxed": -1.59}}}, "search": "36 relaxations at neighbouring places, 13 NEBs and 20 saddles, some of which may be the same", "hops": [{"hop": "the O–O bond passes to another pair of O", "saddles_on_the_way": 1, "film's_change": {"furthest_move": "O by 1.44 Å", "move_over_0.5_Å": "2 O", "bonds_broken": "1 In–O", "bonds_made": "2 In–O and 1 Ga–O"}, "saddle": {"its_unstable_mode_moves_most": "O", "bonds": ["O–O at 2.028 Å", "O–O at 1.842 Å"], "its_anions": [{"atom": "O", "its_metals_(and_how_many_O_each_has)": "Ga at 1.97 Å (6 O)", "Bader_charge_e": -0.68}, {"atom": "O", "its_metals_(and_how_many_O_each_has)": "Ga at 1.85 Å (4 O), In at 2.13 Å (6 O), In at 2.31 Å (6 O)", "Bader_charge_e": -1.09}, {"atom": "O", "its_metals_(and_how_many_O_each_has)": "Ga at 1.89 Å (4 O), Ga at 2.06 Å (6 O), In at 2.28 Å (6 O)", "Bader_charge_e": -1.03}], "moving_O's_metals": "Ga at 1.97 Å (6 O)", "atoms_within_3.5_Å_of_the_moving_O_xyz": "O 0.00 0.00 0.00; O -1.16 1.33 -0.54; Ga -1.70 0.05 0.99; O 1.46 -1.18 0.77; In 2.69 0.52 0.43; Ga 0.17 2.55 -1.10; In -1.14 0.28 -2.57; In 1.34 -2.12 -1.33; O -1.19 -1.45 2.25; O -1.09 1.16 2.46; O 1.86 2.25 -0.48; Ga 0.53 -2.19 2.02; O 2.71 -0.25 -1.57; O 0.58 -0.89 -2.96; O -2.91 -1.26 0.13; O -0.01 -3.22 -0.15; O 0.21 1.85 -2.81", "imaginary_wavenumber_cm⁻¹": 288}, "end": {"it_is": "a peroxide ion", "bonds": ["O–O at 1.492 Å"], "its_anions": [{"atom": "O", "its_metals_(and_how_many_O_each_has)": "Ga at 1.93 Å (5 O), In at 2.21 Å (6 O)", "Bader_charge_e": -0.75}, {"atom": "O", "its_metals_(and_how_many_O_each_has)": "Ga at 2.09 Å (6 O), In at 2.35 Å (6 O)", "Bader_charge_e": -0.7}]}, "end_over_the_start_eV": {"r²SCAN": 0.13, "HSE06": 0.21, "DD-PBE0": 0.22, "HISS": 0.33, "HSE06, relaxed": 0.23}, "barrier_eV": {"r²SCAN": 0.88, "HSE06": 1.26, "DD-PBE0": 1.29, "HISS": 1.61, "HSE06, relaxed": 1.27}, "barrier's_range_across_methods": {"eV": 0.73, "percent_of_their_mean": 58}, "zero-point_change_eV": -0.06, "rates": {"100 °C": {"prefactor_THz": 74.0, "log10_of_the_rate_per_second": {"r²SCAN": 2.0, "HSE06": -3.1, "DD-PBE0": -3.6, "HISS": -7.9, "HSE06, relaxed": -3.3}, "range_in_decades": 9.9}, "250 °C": {"prefactor_THz": 55.0, "log10_of_the_rate_per_second": {"r²SCAN": 5.3, "HSE06": 1.6, "DD-PBE0": 1.3, "HISS": -1.8, "HSE06, relaxed": 1.5}, "range_in_decades": 7.1}, "400 °C": {"prefactor_THz": 49.0, "log10_of_the_rate_per_second": {"r²SCAN": 7.1, "HSE06": 4.3, "DD-PBE0": 4.0, "HISS": 1.6, "HSE06, relaxed": 4.2}, "range_in_decades": 5.5}}}], "barriers_of_the_other_hops_that_were_found,_in_r²SCAN_at_the_lower_cutoff_eV": [1.84, 1.87, 2.1, 2.2, 2.43, 2.56], "notes": ["In r²SCAN, HSE06, DD-PBE0, HISS and relaxed HSE06, another charge's lowest form lies under the top of every hop that was found, so it may sooner change its charge in a film that has free electrons. Doing so in place may take more."]}], "note_on_the_runs": "A run of rough relaxations has up to four, with the time of all and the steps of the longest.", "run_times": ["rough r²SCAN relaxations of a search, in our DFT code, 36 runs (181 atoms): 226 to 1,825 s each on 4 vCPUs (AMD EPYC, Intel Xeon).", "rough r²SCAN bands, with their saddles and descents, in our DFT code, 77 runs (181 atoms): 200 to 9,647 s each on 4 vCPUs (AMD EPYC, Intel Xeon).", "r²SCAN saddle search and single point, in our DFT code, 3 runs (181 atoms): 432 to 585 s each on 8 vCPUs (AMD EPYC, Intel Xeon).", "single points in HSE06, DD-PBE0, HISS, with the search for lower states, in our DFT code, 6 runs (181 atoms): 46 to 68 s each on one H100.", "HSE06 saddle search and single point, in our DFT code, 3 runs (181 atoms): 35 to 89 s each on one H100.", "r²SCAN relaxation and single point, in our DFT code, 3 runs (181 atoms): 207 to 374 s each on 8 vCPUs (AMD EPYC, Intel Xeon).", "HSE06 relaxation and single point, in our DFT code, 3 runs (181 atoms): 23 to 24 s each on one H100.", "the whole cell's rough r²SCAN force constants, by finite differences, in our DFT code, 5 runs (181 atoms): 221 to 262 s each on one H100."]}